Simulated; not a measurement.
{"formula": "Y2Ni3P", "space_group": "Fmmm", "property": "plasma frequency and Fermi velocity", "method": {"name": "r²SCAN", "program": "The DFT code and BoltzTraP2 26.3.1", "known_error": "In our tests on 28 metals, its plasma frequencies missed the measured ones by 13% in the median and were mostly too high, most of all in the magnets Fe and FeSn, at 1.7 and 2.6 times the measured."}, "notes": ["BoltzTraP2 interpolated the bands from 1213 irreducible k-points. The sums over the Fermi surface are at 300 K, without spin–orbit coupling. The plasma frequency is Drude's, unscreened. All electrons are taken to have one mean free path λ, which isn't calculated. Correlations that make electrons heavier are left out."], "structure": {"cell": {"a": 7.585, "b": 7.904, "c": 13.586}, "sites": [["Y", "8f", 0.25, 0.25, 0.25], ["Y", "8g", 0.2396, 0, 0], ["Ni", "8i", 0, 0, 0.1712], ["Ni", "16m", 0, 0.2425, 0.4141], ["P", "8i", 0, 0, 0.3336]], "relaxed_in": "r²SCAN", "starting_structure": "a guess, made by putting other elements into a known structure and scaling its cell"}, "values": {"plasma_frequency_eV": 2.3, "rms_fermi_velocity_1e5_m_per_s": 2.83, "resistivity_times_mean_free_path_1e-16_ohm_m2": 28.2, "lowest_plasma_frequency_eV": 2.06, "highest_plasma_frequency_eV": 2.47, "resistivity_times_mean_free_path_along_best_axis_1e-16_ohm_m2": 25.4, "resistivity_times_mean_free_path_along_worst_axis_1e-16_ohm_m2": 33.1}, "ground_state": {"method": "r²SCAN", "program": "dft", "energy_above_hull_meV_per_atom": 94, "magnetic_order": "none"}, "notes_on_the_results": {"notes": ["The plasma frequency is 2.47 eV along a, 2.37 along c and 2.06 along b, with a root mean square of 2.30. On their own k-mesh, these sums have 0.43 states per eV and atom at the Fermi level.", "The resistivity times λ is 25.4 × 10⁻¹⁶ Ω m² along a, 27.2 along c and 33.1 along b, with a harmonic mean of 28.2."]}, "run_times": {"this_property": ["r²SCAN single point with band energies, 8 runs (12 atoms, 243 k-points): from 8 s (bands at 192 k-points) to 43 s (bands at 320 k-points) on 16 vCPUs, summing to 3.4 min.", "BoltzTraP2, band interpolation and Boltzmann transport, 4 runs (12 atoms, 6 bands): from 3 s (71 irreducible k-points) to 8 s (1,213 irreducible k-points) on 4 vCPUs (Intel Xeon), summing to 18 s.", "Together these used 56 vCPU-minutes."]}}